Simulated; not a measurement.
{"subject": "a clean grain boundary", "material": "HfN (rock salt)", "boundary": "Σ3 (110)/(114)[1-10] asymmetric tilt boundary", "method": "Plane-wave PAW DFT in our DFT code, at 0 K, without vibrations or spin–orbit coupling. The cell is a periodic bicrystal of 204 atoms, with two equivalent boundaries about 14 Å apart. r²SCAN relaxed its atoms (to 0.01 eV/Å, from a shaken start in place of the program's test for saddles) and its third vector, with the other two held at r²SCAN's bulk lattice. The boundary's energy is the bicrystal's excess over the perfect crystal, on the same k-points in the plane. The work of separation is the energy to part one boundary into two faces in the same repeat, so it has no plastic work and no larger reconstruction. The faces are as the cut leaves them, and may keep part of the boundary. r²SCAN relaxed the faces on a coarser mesh, and their energy is on the bicrystal's. The values in PBEsol and RPBE are single points on r²SCAN's structures, scaled evenly to each method's own bulk volume. The bicrystal's mesh has 42 k-points, a Gaussian smearing of 0.15 eV is extrapolated to none, and the smooth cutoff's middle is 510 eV in r²SCAN, 480 eV in PBEsol and 480 eV in RPBE. The search for lower electronic states was on for these energies.", "search": "Potentials only proposed the structures. 810 trials, many with annealing, varied the grains' slide and the boundary's number of atoms, in repeats of up to 2 coincidence cells, at the crystal's own composition. Most ran on the learned potential NEP89, and the learned potential PET-MAD ranked the best. The first two searches, which were independent, ended on the same energy. r²SCAN relaxed 4 candidates, and this is the lowest that ended soundly, or the simplest within 0.003 J/m² plus 0.7% of it. The cut is the weakest that the potential found among 135 flat and wavy ones, with the two weakest compared in r²SCAN.", "lab_check": "Our energies of conducting compounds' boundaries have no lab check, as we found no usable measurement.", "our_tests": "These are of samples from all our crystals. Of 62 boundaries searched again, about three times as long and from other seeds, 4 fell by 3 to 5% in energy and no other by over 1%. In 30, grains 1.7 times as thick changed the energy by 1.3% on average (at most 6.5%), and the excess volume by 0.03 Å (10% of its mean). Relaxing 13 again, with no symmetry and the program's own tolerances and test for saddles, left 12 within 0.5%, while one grain of the other transformed. On six, VASP's r²SCAN was within 3% of our DFT code's in the work of separation, and in the energy within 4%, or 0.003 J/m² for a twin of 0.02.", "doubts": ["Its work of separation is an upper bound, as a larger repeat or a further search may find a weaker cut.", "Some of these results are doubtful; see the notes after them."], "geometry": {"disorientation_deg": 60.0, "lower_grain's_directions": {"x": "[1-10]", "y": "[00-1]"}, "r²SCAN_lattice_constants_A": [4.525, 4.525, 4.525], "in_series": ["the misorientation of the (111) twin, on other planes through [1-10], at 35.3° (the plane's inclination to (111))"]}, "boundary_energy_J_m2": {"r²SCAN": 0.827, "PBEsol": 1.196, "RPBE": 0.756}, "work_of_separation_J_m2": {"r²SCAN": 4.24, "PBEsol": 4.43, "RPBE": 3.37}, "agreement": "The methods agree on the sign of the boundary's energy, and span 53% of r²SCAN's value. The methods agree on the sign of the work of separation, and span 25% of r²SCAN's value.", "r²SCAN_plain_faces": {"about": "r²SCAN relaxed the perfect crystal's slab, 14 Å thick or more and in its smallest repeat, at the flat cut on this plane that the potential found weakest. Where the grains' planes differ, it's the mean of their two slabs. The work to those faces is the work of that cleaving less the boundary's energy.", "work_of_cleaving_the_perfect_crystal_J_m2": 4.82, "work_of_separation_to_those_faces_J_m2": 3.99}, "r²SCAN_form": {"about": "A bond joins unlike atoms within 2.83 Å, so any between like atoms go uncounted. An atom is disturbed if its nearest shells, of twelve or more atoms, lie, as a root mean square, over a tenth of the shortest bond from their places in either grain. A hole's radius is the distance from its middle to the nearest nucleus. Counts are for one boundary.", "excess_volume_A3_per_A2": 0.5, "repeat_in_coincidence_cells": 2, "repeat's_area_A2": 86.9, "the_boundary's_plane_is": "no mirror or glide plane", "disturbed_atoms_per_nm2": 59.9, "net_bonds_missing_per_nm2": 13.8, "bonds_cut_in_separation_per_nm2": 24.2, "shortest_distances_A": {"bicrystal": {"Hf–Hf": 3.03, "Hf–N": 2.11, "N–N": 2.74}, "bulk": {"Hf–Hf": 3.2, "Hf–N": 2.26, "N–N": 3.2}}, "roomiest_hole's_radius_A": {"bicrystal": 2.16, "bulk": 1.96}}, "r²SCAN_sites": {"about": "The 12 most disturbed of the boundary's unlike sites, and then the bulk's.", "columns": ["element", "height_over_the_boundary_A", "in_each_repeat", "bonds", "shortest_bond_A", "mean_bond_A", "voronoi_volume_A3", "bader_charge_e"], "rows": [["N", -0.07, 2, 4, 2.15, 2.15, 14.0, -1.84], ["N", 1.47, 1, 5, 2.16, 2.21, 12.9, -1.89], ["Hf", -0.62, 1, 5, 2.17, 2.23, 13.2, 2.09], ["Hf", -1.51, 1, 5, 2.15, 2.24, 13.3, 2.08], ["N", -1.09, 2, 5, 2.11, 2.24, 13.0, -1.85], ["Hf", -1.64, 1, 6, 2.28, 2.3, 12.4, 1.82], ["Hf", -1.66, 1, 6, 2.28, 2.3, 12.3, 1.8], ["Hf", -0.07, 2, 6, 2.29, 2.31, 12.5, 1.73], ["Hf", 1.47, 1, 5, 2.28, 2.31, 14.4, 1.37], ["Hf", 1.5, 1, 6, 2.27, 2.3, 12.4, 1.81], ["N", 2.64, 1, 5, 2.2, 2.23, 13.3, -1.94], ["Hf", -0.06, 2, 5, 2.15, 2.23, 13.3, 1.93], ["Hf", "bulk", null, 6, 2.26, 2.26, 11.6, 2.02], ["N", "bulk", null, 6, 2.26, 2.26, 11.6, -2.02]]}, "r²SCAN_other_forms": [{"repeat_in_coincidence_cells": 1, "boundary_energy_J_m2": 0.875, "excess_volume_A3_per_A2": 0.57}, {"repeat_in_coincidence_cells": 1, "boundary_energy_J_m2": 0.911, "excess_volume_A3_per_A2": 0.48}], "r²SCAN_structure": {"about": "The relaxed bicrystal, in Cartesian Å. One boundary lies at z = 14.10, and the other at about 0.", "cell": [[6.4, 0.0, 0.0], [3.2, 13.576, 0.0], [1.599, 3.536, 28.209]], "atoms": ["Hf 8.80 11.16 0.24", "N 3.96 9.52 0.71", "N 7.24 9.52 0.71", "Hf 5.60 12.42 1.13", "N 2.40 1.05 1.25", "Hf 5.60 3.47 1.25", "N 5.60 1.25 1.25", "Hf 5.60 8.02 1.26", "Hf 2.40 3.38 1.27", "Hf 2.40 7.95 1.28", "N 2.40 5.63 1.34", "N 5.60 5.68 1.35", "Hf 4.00 10.18 2.80", "Hf 7.20 10.18 2.80", "Hf 0.79 1.04 2.82", "Hf 4.01 1.04 2.83", "N 4.00 3.39 2.86", "N 7.20 3.39 2.86", "N 7.14 12.44 2.88", "Hf 7.20 5.69 2.88", "Hf 4.00 5.69 2.89", "N 4.06 12.44 2.89", "N 7.20 7.88 2.93", "N 4.00 7.88 2.94", "Hf 8.80 12.42 4.33", "N 2.40 1.10 4.42", "N 5.60 1.10 4.45", "N 2.40 5.68 4.46", "Hf 2.40 7.97 4.46", "N 5.60 5.68 4.46", "Hf 5.60 7.97 4.47", "Hf 5.60 3.37 4.47", "Hf 5.60 12.40 4.48", "Hf 2.40 3.38 4.49", "N 8.80 10.20 4.49", "N 5.60 10.21 4.50", "Hf 3.99 1.14 6.03", "N 7.22 12.46 6.04", "N 7.20 7.91 6.05", "N 3.98 12.46 6.05", "Hf 0.81 1.14 6.05", "N 4.00 7.91 6.06", "Hf 4.00 5.62 6.06", "N 7.19 3.37 6.06", "N 4.01 3.38 6.06", "Hf 7.20 5.62 6.06", "Hf 4.00 10.20 6.09", "Hf 7.20 10.20 6.10", "Hf 2.40 3.38 7.63", "Hf 5.60 3.38 7.64", "Hf 2.40 7.96 7.66", "N 5.59 10.20 7.66", "N 8.81 10.20 7.66", "Hf 5.60 7.95 7.67", "N 5.60 5.67 7.67", "Hf 8.79 12.44 7.67", "N 5.62 1.12 7.67", "N 2.40 5.67 7.67", "N 2.38 1.11 7.68", "Hf 5.61 12.44 7.69", "N 4.00 3.37 9.23", "N 7.20 3.38 9.23", "Hf 7.20 10.20 9.23", "Hf 4.00 1.18 9.25", "Hf 4.00 10.20 9.26", "Hf 4.00 5.60 9.26", "N 4.00 7.90 9.26", "Hf 7.20 5.60 9.27", "N 7.20 7.89 9.27", "N 4.00 12.47 9.28", "N 7.20 12.48 9.30", "Hf 4.00 14.73 9.39", "N 5.60 5.70 10.79", "N 2.40 5.70 10.79", "N 8.74 14.71 10.84", "Hf 5.60 7.89 10.84", "Hf 2.40 7.89 10.84", "N 5.66 14.71 10.84", "N 8.80 10.19 10.86", "N 5.60 10.19 10.87", "Hf 5.59 12.54 10.90", "Hf 8.81 12.54 10.90", "Hf 2.40 3.40 10.92", "Hf 5.60 3.40 10.93", "N 4.00 7.89 12.37", "N 7.20 7.95 12.39", "Hf 7.20 5.62 12.44", "Hf 7.20 10.19 12.45", "Hf 4.00 5.56 12.47", "N 4.00 12.32 12.47", "Hf 4.00 10.11 12.47", "N 7.20 12.53 12.48", "Hf 7.20 14.73 12.60", "N 2.36 4.06 13.01", "N 5.64 4.06 13.01", "Hf 7.20 2.42 13.48", "N 8.81 10.14 13.96", "N 5.59 10.14 13.96", "Hf 5.60 7.82 14.03", "Hf 2.40 7.82 14.03", "N 5.60 14.63 14.04", "N 8.80 14.63 14.04", "Hf 5.51 12.49 14.04", "Hf 8.89 12.49 14.04", "N 7.20 6.24 14.64", "N 4.00 6.25 14.64", "Hf 2.41 4.70 15.03", "Hf 5.58 4.70 15.03", "N 7.20 3.22 15.53", "Hf 7.20 10.05 15.57", "N 4.00 12.33 15.58", "Hf 4.00 10.05 15.61", "N 4.00 3.27 15.74", "Hf 5.68 15.31 16.07", "Hf 8.72 15.31 16.07", "N 5.59 8.50 16.22", "N 8.81 8.50 16.22", "Hf 7.20 7.02 16.69", "Hf 4.00 7.01 16.70", "N 7.20 13.87 16.74", "Hf 5.57 12.33 17.17", "Hf 8.83 12.33 17.17", "N 5.60 5.52 17.23", "N 2.40 5.52 17.23", "Hf 7.20 3.99 17.76", "N 7.20 10.83 17.76", "N 4.00 10.74 17.81", "Hf 4.00 4.02 17.82", "Hf 5.60 9.31 18.29", "Hf 8.80 9.31 18.29", "N 5.59 2.52 18.29", "N 2.41 2.52 18.29", "Hf 4.00 14.58 18.79", "N 7.20 7.80 18.81", "Hf 7.20 14.59 18.82", "N 4.00 7.79 18.82", "N 8.77 13.08 19.36", "N 5.63 13.08 19.36", "Hf 2.39 6.29 19.40", "Hf 5.61 6.29 19.40", "Hf 4.00 11.60 19.87", "Hf 7.20 11.57 19.88", "N 7.20 4.77 19.90", "N 4.00 4.78 19.94", "N 5.60 10.07 20.41", "N 8.80 10.07 20.41", "Hf 2.38 3.26 20.44", "Hf 5.62 3.26 20.44", "N 10.40 15.34 20.97", "N 7.20 15.34 20.97", "Hf 7.20 8.54 20.97", "Hf 4.00 8.57 20.97", "Hf 8.82 13.85 21.50", "Hf 5.58 13.85 21.50", "N 5.60 7.04 21.53", "N 2.40 7.04 21.53", "N 7.20 12.33 22.00", "N 4.00 12.34 22.04", "Hf 4.00 5.54 22.05", "Hf 7.20 5.51 22.07", "Hf 5.59 10.83 22.54", "Hf 8.81 10.83 22.54", "N 2.43 4.04 22.57", "N 5.57 4.04 22.57", "N 7.20 9.32 23.11", "Hf 7.20 16.10 23.11", "N 4.00 9.32 23.12", "Hf 10.40 16.10 23.15", "N 5.61 14.59 23.64", "N 8.79 14.59 23.64", "Hf 5.60 7.80 23.65", "Hf 8.80 7.80 23.65", "Hf 7.20 13.10 24.11", "N 7.20 6.37 24.12", "N 4.00 6.28 24.17", "Hf 4.00 13.12 24.17", "N 5.60 11.60 24.70", "N 8.80 11.60 24.71", "Hf 2.37 4.79 24.76", "Hf 5.63 4.79 24.76", "N 4.00 3.24 25.19", "Hf 7.20 10.10 25.23", "Hf 4.00 10.09 25.24", "N 5.61 8.61 25.71", "N 8.79 8.61 25.71", "Hf 5.68 15.38 25.86", "Hf 8.72 15.38 25.86", "N 7.20 13.84 26.19", "Hf 7.20 7.06 26.33", "N 7.20 4.78 26.36", "Hf 4.00 7.06 26.36", "N 4.00 13.89 26.40", "Hf 5.61 12.42 26.91", "Hf 8.79 12.42 26.91", "N 4.00 10.87 27.30", "N 7.20 10.86 27.30", "Hf 2.31 4.62 27.89", "Hf 5.68 4.62 27.89", "N 5.60 16.06 27.90", "N 8.80 16.05 27.90", "Hf 8.80 9.29 27.90", "Hf 5.60 9.29 27.90", "N 5.61 6.97 27.97", "N 8.79 6.97 27.97"]}, "notes_on_the_results": {"doubts": ["Few or none of the search's random starts led straight to this form, so a lower one may well exist.", "In r²SCAN, PBEsol and RPBE the cleaved cell is spin-polarised."]}, "run_times": ["search for the boundary's low forms, on the learned potential NEP89 (in LAMMPS) and the learned potential PET-MAD, 2 runs: 510 to 545 s each on 16 vCPUs (AMD EPYC).", "r²SCAN relaxation of the bulk, in our DFT code (2 atoms): 20 s on 16 vCPUs (AMD EPYC).", "r²SCAN relaxation of one form of the boundary, with single points of it and of the perfect crystal, in our DFT code, 3 runs (102 to 106 atoms): 1,375 to 3,428 s each on 16 vCPUs (Intel Xeon).", "r²SCAN relaxation of one form of the boundary, with single points of it and of the perfect crystal, in our DFT code (204 atoms): 1,097 s on 32 vCPUs (AMD EPYC).", "r²SCAN single points of the bicrystal and the perfect crystal, in our DFT code, 3 runs (102 to 204 atoms): 172 to 291 s each on one H100.", "search for the weakest cut, on the learned potential PET-MAD (204 atoms): 136 s on 16 vCPUs (AMD EPYC).", "r²SCAN relaxation and single point of the cleaved cell, in our DFT code, 3 runs (54 to 204 atoms): 47 to 2,870 s each on one H100.", "PBEsol relaxation of the bulk, in our DFT code (2 atoms): 17 s on 16 vCPUs (AMD EPYC).", "PBEsol single points of the bicrystal and the perfect crystal, in our DFT code (204 atoms): 125 s on one H100.", "PBEsol single point of the cleaved cell, in our DFT code (204 atoms): 378 s on one H100.", "RPBE relaxation of the bulk, in our DFT code (2 atoms): 18 s on 16 vCPUs (AMD EPYC).", "RPBE single points of the bicrystal and the perfect crystal, in our DFT code (204 atoms): 116 s on one H100.", "RPBE single point of the cleaved cell, in our DFT code (204 atoms): 250 s on one H100.", "search for the perfect crystal's weakest flat cut, on the learned potential PET-MAD (18 atoms): 24 s on 8 vCPUs (Intel Xeon).", "r²SCAN relaxation and single point of the cleaved cell, in our DFT code (18 atoms): 641 s on 8 vCPUs (AMD EPYC)."]}